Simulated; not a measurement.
{"material": "amorphous Si₆₀Y₄₀ oxynitride with 38% N", "family": "silicate, aluminate and oxynitride glasses", "design": {"Al": 0, "Mg": 0, "Sr": 0, "La": 0, "Y": 40, "Sc": 0, "Ta": 0, "Ti": 0, "nitrogen": 38}, "nominal_atomic_percent": {"Si": 23.88, "Y": 15.92, "O": 37.32, "N": 22.88}, "method": "One small cell of this glass, which a learned potential quenched from the melt. r²SCAN in the DFT code relaxed the atoms without spin, in a cell whose volume the potential had set, and HSE06 was run on the result. A gap lies between a cell's highest filled and lowest empty levels at Γ, so tail and defect states count. The formation energy is from the elements' crystals and O₂ and N₂ molecules, with no correction. The quench is many orders of magnitude faster than any real melt's, and the glass has no hydrogen or pores, so a deposited film may be denser or lighter. This composition may crystallise, unmix or lose nitrogen when it is really melted.", "check_against_measurements": "None of these values has been checked against measurements.", "atoms_in_the_cell": {"N": 19, "O": 31, "Si": 20, "Y": 13}, "shows_crystalline_order": false, "formation_energy_ev_per_atom": -2.488, "r2scan_gap_ev": 3.659, "hse06_gap_ev": 4.462, "relaxation": {"converged": true, "steps": 7, "energy_change_ev": -0.191, "largest_force_left_ev_per_angstrom": 0.036}, "structure_from_the_learned_potential": {"cubic_cell_side_angstrom": 10.232, "positions_angstrom": {"N": [[4.943, 3.31, 5.852], [1.955, 4.27, 6.378], [0.595, 9.931, 4.953], [1.285, 9.895, 7.899], [6.587, 5.782, 7.374], [0.976, 7.198, 4.704], [9.066, 5.582, 0.008], [9.085, 0.058, 7.529], [6.562, 1.145, 5.687], [6.841, 3.713, 9.392], [0.931, 1.088, 2.499], [7.611, 4.361, 1.616], [9.77, 7.906, 8.866], [3.22, 9.092, 5.413], [2.41, 8.464, 2.865], [4.518, 8.137, 1.23], [7.103, 7.107, 1.891], [8.556, 0.981, 3.692], [7.854, 3.603, 5.865]], "O": [[4.319, 4.796, 8.493], [9.366, 3.191, 8.961], [8.876, 6.319, 6.263], [0.538, 2.004, 6.432], [7.052, 5.827, 4.55], [9.56, 5.955, 2.649], [3.103, 4.888, 1.01], [2.914, 1.635, 8.357], [10.08, 0.369, 10.216], [1.743, 2.561, 0.346], [6.859, 1.424, 0.599], [1.146, 5.548, 8.818], [9.455, 2.71, 1.138], [4.493, 2.715, 0.338], [3.947, 9.508, 8.048], [0.539, 3.615, 4.114], [6.458, 3.045, 3.599], [6.376, 9.699, 3.37], [5.792, 1.548, 8.412], [2.65, 9.82, 0.111], [5.648, 6.263, 9.932], [7.813, 8.962, 5.367], [3.038, 7.103, 7.404], [3.6, 0.433, 2.475], [2.489, 1.868, 4.738], [1.291, 6.945, 0.621], [9.492, 9.046, 2.68], [3.062, 2.917, 2.543], [4.121, 6.078, 3.967], [5.391, 8.058, 6.389], [6.865, 8.664, 9.886]], "Si": [[0.314, 0.324, 6.562], [0.137, 6.562, 9.741], [1.814, 8.67, 4.505], [8.315, 5.903, 1.535], [10.059, 9.575, 8.795], [1.408, 3.056, 5.335], [2.521, 1.495, 3.12], [7.558, 5.281, 6.064], [5.933, 5.061, 8.747], [3.863, 8.403, 6.797], [8.46, 3.886, 0.049], [3.153, 3.289, 0.992], [7.327, 0.113, 4.581], [6.041, 7.615, 0.611], [6.406, 2.82, 5.212], [0.432, 1.632, 0.94], [2.683, 0.08, 8.769], [5.915, 2.289, 9.864], [10.016, 0.15, 3.488], [3.253, 9.256, 1.588]], "Y": [[5.739, 4.938, 2.855], [7.654, 9.906, 1.506], [7.883, 2.067, 7.623], [1.67, 6.239, 2.731], [4.155, 5.221, 6.211], [3.252, 6.452, 9.698], [7.503, 8.077, 7.509], [8.74, 3.267, 3.314], [4.418, 1.32, 6.617], [4.769, 8.208, 3.878], [8.866, 7.409, 4.159], [1.293, 3.283, 8.334], [0.863, 6.315, 6.696]]}}, "structure_relaxed_by_dft": {"cubic_cell_side_angstrom": 10.232, "positions_angstrom": {"N": [[4.974, 3.375, 5.783], [1.982, 4.247, 6.382], [0.596, 9.918, 4.952], [1.307, 9.899, 7.891], [6.644, 5.775, 7.43], [0.987, 7.203, 4.692], [9.069, 5.605, 0.004], [9.107, 0.078, 7.533], [6.532, 1.159, 5.706], [6.836, 3.686, 9.42], [0.904, 1.1, 2.508], [7.623, 4.405, 1.628], [9.755, 7.933, 8.884], [3.225, 9.067, 5.386], [2.419, 8.47, 2.854], [4.546, 8.179, 1.23], [7.139, 7.173, 1.851], [8.561, 0.993, 3.778], [7.865, 3.597, 5.878]], "O": [[4.332, 4.784, 8.466], [9.362, 3.23, 8.941], [8.908, 6.295, 6.257], [0.547, 2.005, 6.431], [7.024, 5.833, 4.612], [9.571, 6.007, 2.637], [3.029, 4.851, 0.941], [2.919, 1.638, 8.347], [10.101, 0.38, 10.196], [1.716, 2.53, 0.333], [6.808, 1.339, 0.598], [1.12, 5.549, 8.799], [9.432, 2.709, 1.116], [4.467, 2.666, 0.342], [3.973, 9.5, 8.033], [0.544, 3.627, 4.127], [6.527, 3.038, 3.605], [6.384, 9.699, 3.429], [5.769, 1.563, 8.412], [2.663, 9.848, 0.104], [5.602, 6.214, 9.969], [7.824, 8.956, 5.412], [2.995, 7.117, 7.403], [3.585, 0.456, 2.462], [2.491, 1.863, 4.733], [1.304, 6.971, 0.594], [9.474, 9.066, 2.681], [3.031, 2.937, 2.547], [4.102, 6.06, 3.92], [5.336, 7.943, 6.37], [6.822, 8.586, 9.783]], "Si": [[0.329, 0.321, 6.563], [0.137, 6.579, 9.73], [1.816, 8.679, 4.494], [8.332, 5.943, 1.53], [10.083, 9.59, 8.787], [1.41, 3.053, 5.336], [2.501, 1.504, 3.113], [7.584, 5.266, 6.101], [5.942, 5.038, 8.768], [3.843, 8.403, 6.792], [8.47, 3.917, 0.054], [3.115, 3.25, 0.971], [7.327, 0.112, 4.644], [6.032, 7.588, 0.583], [6.439, 2.821, 5.213], [0.41, 1.621, 0.937], [2.719, 0.077, 8.753], [5.907, 2.259, 9.88], [9.996, 0.157, 3.503], [3.263, 9.269, 1.585]], "Y": [[5.798, 4.928, 2.918], [7.582, 9.827, 1.572], [7.876, 2.075, 7.64], [1.69, 6.264, 2.722], [4.193, 5.294, 6.185], [3.237, 6.421, 9.653], [7.514, 8.078, 7.547], [8.755, 3.248, 3.307], [4.398, 1.452, 6.604], [4.774, 8.172, 3.894], [8.9, 7.412, 4.193], [1.275, 3.281, 8.333], [0.878, 6.278, 6.666]]}}, "run_times": ["a learned potential's quench at 7 K/ps in LAMMPS, 4 melts to a run, 4 runs (402 atoms): 4,050 to 4,111 s each on 4 vCPUs (AMD EPYC).", "a learned potential's quench of 6 small cells in LAMMPS (83 atoms): 381 s on 4 vCPUs (AMD EPYC).", "r²SCAN relaxation, 6 runs (80 to 83 atoms): 24 to 55 s each on 16 vCPUs (AMD EPYC).", "r²SCAN single point, 6 runs (80 to 83 atoms): 4 to 8 s each on 16 vCPUs (AMD EPYC).", "HSE06 single point, 6 runs (80 to 83 atoms): 12 to 21 s each on 16 vCPUs (AMD EPYC)."]}